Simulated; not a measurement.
{"property": "nucleation of a metal on a surface: a small cluster, flat against heaped", "metal": "Ag", "atoms": 5, "substrate": "Ag(111)", "series": ["Ag clusters on Ag(111), by the number of atoms", "Clusters of 5 atoms on Ag(111), by the metal", "Clusters of 5 Ag atoms, by the substrate"], "slab": "The slab was cut from the bulk crystal, and its lowest 32 atoms are held. Its cell has 64 atoms.", "method": "Plane-wave PAW DFT, with a dipole correction, a 3×3 k-mesh and 0.15 eV of Gaussian smearing, from which the energies are extrapolated to none. r²SCAN+rVV10 (cutoff 450 eV) chose the structures. RPBE (420 eV) and PBEsol (420 eV) relaxed those again wherever they give a value, with no wider search. Each of these has its own lattice constant. In the DFT code each final energy had a search for lower electronic states with collinear spins, which doesn't try every magnetic order. There is no spin–orbit, zero-point or thermal term, and no vibrations were calculated. The free atom is in each method's lowest state, which needn't be the real atom's.", "search": "The learned potentials PET-MAD-S v1.6.0 and PET-OMat-S v1.0.0 (with D3) relaxed 200 random, grown and altered starts, and any that split or came within 4.3 Å of its periodic image was dropped. r²SCAN+rVV10 at 450 eV on a 2×2 k-mesh shifted off Γ began to relax 21 of their low structures, and went on with 6, of which 2 had the full settings. A potential also chose some of the relaxations' steps, but every structure here ends on DFT's own forces (at most 0.06 eV/Å, or 0.08 in the other relaxed methods).", "definitions": "A cluster is heaped if an atom sits on top of others, or stands over 1.2 Å above one and clearly further from the slab, so an upright one counts. Any other is called flat, and can be tilted, puckered or even three-dimensional. Either may be a saddle. One under which a bond of the slab has parted counts apart, as reacted. Reactions, alloying and defects weren't searched for. But for their difference, the energies are of the lower of flat and heaped, and a positive binding is a gain.", "known_errors": "This method missed our own marks against measurements. In r²SCAN+rVV10, dimers' binding on metals had a median error of 47% (0.09 eV; always guessing the measured median gives 34%), too strong in 6 of 14, with the right sign in 10 of 11 changes over 0.1 eV. Lone atoms' binding, nearly all on metals, had a median error of 26% (0.53 eV; always guessing the measured median gives 15%), too strong in 21 of 26, with the right sign in 48 of 62 changes over 0.1 eV. Whether the flat cluster of six is the lower gave the observed wetting in 50 of 59 pairs, and wrongly said 'wets' in 9 and 'does not wet' in 0, while guessing that metals alone are wetted gets 50. No nitride, silica or passivated face was among these. A search of twice the effort from another seed, on 25 random pairs of this sort, ended over 0.1 eV lower for 8 of 129 structures and as much higher for 1 (by at most 1.2 eV, or 11% of that one's binding against free atoms). It found 6 forms that the first hadn't, and missed 3. With a denser mesh (and a metal one layer thicker) or a wider sheet, the binding per atom of 12 clusters of four against free atoms moved by at most 0.09 eV (2%). Heaped less flat moved by at most 0.11 eV (10% of its mean size), but for one case whose new search missed the lowest heap, by 2.0 eV.", "energies_eV": {"heaped less flat, for the whole cluster (positive if flat is lower)": {"r²SCAN+rVV10": 0.38, "RPBE": 0.11, "PBEsol": 0.35}, "binding per atom, against lone adatoms": {"r²SCAN+rVV10": 0.29, "RPBE": 0.16, "PBEsol": 0.28}, "binding of the last atom, against a lone adatom": {"r²SCAN+rVV10": 0.48, "RPBE": 0.28, "PBEsol": 0.47}, "energy per atom over the bulk metal": {"r²SCAN+rVV10": 0.48, "RPBE": 0.32, "PBEsol": 0.47}, "binding per atom, against free atoms": {"r²SCAN+rVV10": 2.69, "RPBE": 1.7, "PBEsol": 2.62}, "binding against two clusters, of 3 and 2 atoms": {"r²SCAN+rVV10": 0.84, "RPBE": 0.52, "PBEsol": 0.78}}, "agreement_on_the_sign": {"heaped less flat, for the whole cluster (positive if flat is lower)": "all 3 methods agree", "binding per atom, against lone adatoms": "all 3 methods agree"}, "structures_in_r²SCAN+rVV10": {"surface_cell_ang": [[11.53, 0.0], [5.77, 9.99]], "flat": {"shape": "planar", "raised_atoms": 0, "distances_between_neighbours_ang": [2.8, 2.8, 2.8, 2.81, 2.81, 2.82, 2.82], "each_atom's_nearest_in_the_slab_ang": ["Ag 2.79, Ag 2.79, Ag 2.80", "Ag 2.79, Ag 2.79, Ag 2.80", "Ag 2.75, Ag 2.77, Ag 2.79", "Ag 2.83, Ag 2.83, Ag 2.86", "Ag 2.75, Ag 2.77, Ag 2.79"], "heights_over_the_clean_slab's_highest_atom_but_H_ang": [2.2, 2.2, 2.17, 2.23, 2.17], "largest_move_of_a_slab_atom_but_H_ang": 0.09, "bader_charge_e": -0.01, "atoms'_Hirshfeld_moments_muB": [0.0, 0.0, 0.0, 0.0, 0.0], "moment_of_the_cell_muB": 0.0, "work_function_eV": 4.08, "binding_within_the_cluster_lifted_off_and_frozen_eV": 6.75, "binding_of_that_frozen_cluster_to_the_slab_eV": 6.68, "distance_to_its_periodic_image_ang": 5.9, "atoms_from_its_middle_ang": ["Ag -0.57 -1.94 0.01", "Ag -1.97 0.48 0.01", "Ag 2.24 -1.94 -0.02", "Ag 0.85 0.49 0.04", "Ag -0.56 2.91 -0.02"], "nearest_slab_atoms_ang": ["Ag 2.35 -0.30 -2.23", "Ag 0.91 2.19 -2.23", "Ag -2.08 2.19 -2.22", "Ag 0.85 -2.89 -2.22", "Ag 3.76 -2.84 -2.18", "Ag -0.58 4.68 -2.18", "Ag -0.60 -0.35 -2.28", "Ag -3.50 -0.36 -2.17", "Ag -2.06 -2.85 -2.17"]}, "heaped": {"shape": "three-dimensional", "raised_atoms": 1, "distances_between_neighbours_ang": [2.74, 2.74, 2.74, 2.74, 2.84, 2.84, 2.89, 2.89], "each_atom's_nearest_in_the_slab_ang": ["Ag 2.74, Ag 2.81, Ag 2.83", "Ag 4.43", "Ag 2.74, Ag 2.81, Ag 2.82", "Ag 2.74, Ag 2.81, Ag 2.82", "Ag 2.74, Ag 2.81, Ag 2.82"], "heights_over_the_clean_slab's_highest_atom_but_H_ang": [2.18, 4.02, 2.18, 2.17, 2.17], "largest_move_of_a_slab_atom_but_H_ang": 0.15, "bader_charge_e": 0.0, "atoms'_Hirshfeld_moments_muB": [0.0, 0.0, 0.0, 0.0, 0.0], "moment_of_the_cell_muB": 0.0, "work_function_eV": 4.1, "binding_within_the_cluster_lifted_off_and_frozen_eV": 6.24, "binding_of_that_frozen_cluster_to_the_slab_eV": 6.81, "distance_to_its_periodic_image_ang": 7.7, "atoms_from_its_middle_ang": ["Ag -0.54 -1.95 -0.37", "Ag 0.00 0.00 1.48", "Ag -1.96 0.51 -0.37", "Ag 1.96 -0.51 -0.37", "Ag 0.54 1.95 -0.37"], "nearest_slab_atoms_ang": ["Ag 0.74 -1.29 -2.70", "Ag -0.75 1.28 -2.70", "Ag 3.62 -1.25 -2.52", "Ag 0.72 3.76 -2.52", "Ag -0.73 -3.76 -2.51", "Ag -3.62 1.25 -2.51", "Ag 2.20 1.27 -2.54", "Ag -2.21 -1.27 -2.55"]}}, "lone_adatom": {"binding_against_the_free_atom_eV": {"r²SCAN+rVV10": 2.4, "RPBE": 1.54, "PBEsol": 2.34}, "in_r²SCAN+rVV10": {"each_atom's_nearest_in_the_slab_ang": ["Ag 2.71, Ag 2.71, Ag 2.71"], "heights_over_the_clean_slab's_highest_atom_but_H_ang": [2.09], "largest_move_of_a_slab_atom_but_H_ang": 0.05, "bader_charge_e": 0.02, "atoms'_Hirshfeld_moments_muB": [0.0], "moment_of_the_cell_muB": 0.0, "work_function_eV": 4.22}}, "free_atom's_unpaired_electrons": {"r²SCAN+rVV10": 1.0, "RPBE": 1.0, "PBEsol": 1.0}, "bulk_metal_cohesive_energy_eV": {"r²SCAN+rVV10": 3.17, "RPBE": 2.02, "PBEsol": 3.09}, "clean_slab_in_r²SCAN+rVV10": {"work_function_eV": 4.53}, "other_runs": "Those of the lone adatom, the clean slab and the other references are in this pair's record of two atoms, and each smaller cluster's in its own.", "run_times": ["search for a cluster's structures on the learned potential PET-MAD-S v1.6.0 (69 atoms): 404 s on 8 vCPUs (AMD EPYC).", "search for a cluster's structures on the learned potential PET-OMat-S v1.0.0 (69 atoms): 215 s on 8 vCPUs (AMD EPYC).", "r²SCAN+rVV10 points of a first look at a cluster (first steps chosen on PET-MAD-S v1.6.0, corrected to them), in the DFT code, 12 runs (69 atoms): 105 to 282 s each on 8 vCPUs (AMD EPYC, AMD EPYC 9755, Intel Xeon).", "r²SCAN+rVV10 points of a first look at a cluster (first steps chosen on PET-OMat-S v1.0.0, corrected to them), in the DFT code, 9 runs (69 atoms): 102 to 311 s each on 8 vCPUs (AMD EPYC, AMD EPYC 9755, Intel Xeon).", "r²SCAN+rVV10 points that relax a cluster, with the search for lower states (first steps chosen on PET-MAD-S v1.6.0, corrected to them), in the DFT code, 2 runs (69 atoms): 565 to 805 s each on 16 vCPUs (Intel Xeon).", "RPBE points that relax a cluster, with the search for lower states (first steps chosen on PET-MAD-S v1.6.0, corrected to them), in the DFT code, 2 runs (69 atoms): 433 to 481 s each on 16 vCPUs (AMD EPYC, Intel Xeon).", "PBEsol points that relax a cluster, with the search for lower states (first steps chosen on PET-MAD-S v1.6.0, corrected to them), in the DFT code, 2 runs (69 atoms): 396 to 409 s each on 16 vCPUs (Intel Xeon).", "r²SCAN+rVV10 single points of a cluster lifted off its slab, with the search for lower states, in the DFT code, 2 runs (5 atoms): 92 to 116 s each on 8 vCPUs (AMD EPYC, Intel Xeon)."]}